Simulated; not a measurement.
{"material": "Cmcm La₃TaO₇(110) on P6₃/mmc YSF(0001)", "family": "junctions of semiconductors and insulators", "design": {"substrate": "YSF", "film": "La3TaO7", "fit": 1}, "method": "One abrupt interface between two stoichiometric slabs in vacuum, at 0 K, with the film strained to the substrate. Indices are on the axes of each space group's standard setting. Each crystal was relaxed beforehand in r²SCAN+rVV10 in VASP. The learned potential PET-MAD ranked its faces and endings, and with D3 chose the arrangement, and but for magnetic metals and some other magnets set the film's thinning and inner displacements and each slab's far face, which DFT holds as they are. r²SCAN+rVV10 in our DFT code (PAW, 480 eV, dipole correction) relaxed up to 6 Å on each side of the interface, and the same atoms of each slab alone, for up to three pairs of endings. The values are those of the pair with the highest work of separation less the cost of its two cuts, which is the potential's less what the bare slabs gain in DFT. Band edges are those of the unstrained bulk crystals in HSE06, plus any spin–orbit shift from r²SCAN in VASP, lined up by the atoms' potentials in each slab's middle, and followed to the interface along any field there.", "check_against_measurements": {"summary": "The valence offsets were compared with published measurements on 103 pairs, whatever face was measured, and the conduction offsets on 40, many of them derived from measured gaps. They were 0.91 and 0.93 eV off (root mean square). Half of the valence offsets were within 0.38 eV, but 19 missed by over 1 eV, and the worst by 3.9 eV. Sorted afterwards, those with a face that is said to be made neutral by a partly filled plane, or with a warning of a field, did no better than predicting no change, and those with a gap of over 6 eV were about 1.2 eV off. The work and the dipole are unchecked. About a fifth of the library was added after this comparison: most of its magnets, ordered alloys and semimetals, every crystal of over 24 atoms, and those with Pr, Nd or a noble gas.", "properties": {"valence offset": {"bar": "missed, with a mean error in a change of 0.92 eV, against a bar of 0.35 and 1.76 for predicting no change", "least_change_taken_as_resolved": "0.95 eV"}, "conduction offset": {"bar": "missed, with a mean error in a change of 0.70 eV, against a bar of 0.35 and 1.42 for predicting no change", "least_change_taken_as_resolved": "0.95 eV"}}}, "warnings": ["Nothing tests how far the two crystals would react in time, or whether this interface could be grown. Other faces, endings or oxygen contents can give very different values."], "caution": "Some of these results are doubtful; see the notes after them.", "substrate": {"formula": "YSF", "space_group": "P6_3/mmc", "lattice_lengths_A": [4.027, 4.027, 16.708], "face": "(0001)", "cells_in_the_ending": 2, "outer_planes_before_relaxing": "YF₂, S₂ at 2.7 Å", "on_the_relaxed_bare_face": "each element's outermost atom lies at a depth of 0.0 Å for F, 1.4 Å for Y and 3.5 Å for S", "hse06_gap_eV": 3.53, "r2scan_rvv10_gap_without_spin_orbit_coupling_eV": 2.94, "spin_orbit_coupling_included": true, "bare_ionisation_energy_eV": 7.39, "bare_electron_affinity_eV": 3.86}, "film": {"formula": "La3TaO7", "space_group": "Cmcm", "lattice_lengths_A": [11.17, 7.529, 7.749], "face": "(110)", "cells_in_the_ending": 1, "outer_planes_before_relaxing": "O, La at 0.5 Å, La at 1.0 Å, O at 1.6 Å (the cut goes through a plane of O₃, and leaves it partly filled, with O)", "on_the_relaxed_bare_face": "each element's outermost atom lies at a depth of 0.0 Å for O, 0.9 Å for La and 4.2 Å for Ta", "note": "The lattice lengths are the unstrained crystal's, and the bare levels the strained film's.", "hse06_gap_eV": 4.93, "r2scan_rvv10_gap_without_spin_orbit_coupling_eV": 3.94, "spin_orbit_coupling_included": true, "bare_ionisation_energy_eV": 5.33, "bare_electron_affinity_eV": 0.4}, "fit": "1 cell of La₃TaO₇(110) on 4 of YSF(0001), with [1-10] along [10-10], in 56.2 Å² and 138 atoms; the film is strained by +3.9% and +3.5% in the plane and −2.9% along its normal", "values": {"valence_offset_eV": -0.93, "conduction_offset_eV": 0.46, "work_of_separation_J_per_m2": 2.28, "shortest_distance_across_A": 2.1, "interface_dipole_eV": -2.99, "alignment": "straddling (type I), with the lower conduction edge in YSF and the higher valence edge in YSF"}, "standard_errors": {}, "definitions": {"valence_offset_eV": "The film's valence edge less the substrate's.", "conduction_offset_eV": "The film's conduction edge less the substrate's.", "work_of_separation_J_per_m2": "The energy to part the interface into two relaxed slabs, with the film still strained.", "shortest_distance_across_A": "The shortest distance between an atom of the substrate and one of the film.", "interface_dipole_eV": "How far joining raises the film's levels against the substrate's, from where a common vacuum level puts them."}, "search": ["the learned potential PET-MAD, with D3's dispersion, relaxed 48 placings of 3 pairs of endings, and has a work of separation of 2.35 J/m² for this one", "YSF(0001) is made neutral by a partly filled outer plane, and ends, before relaxing and in 2 cells of its face, in YF₂, S₂ at 2.7 Å", "La₃TaO₇ ends, before relaxing and in one cell of its face, in O, La at 0.5 Å, La at 1.0 Å, O at 1.6 Å (the cut goes through a plane of O₃, and leaves it partly filled, with O)"], "other_endings": ["in the same DFT with La₃TaO₇ ending in O, La at 0.7 Å, La at 1.1 Å, O₃ at 1.8 Å (the cut goes through a plane of La₂, and leaves it partly filled, with La), which ranks 0.22 J/m² behind: valence offset −0.93 eV, conduction offset +0.46 eV, dipole −2.56 eV and work of separation 1.91 J/m², with a bare ionisation energy of 5.76 eV for La₃TaO₇ and O–Y nearest across (its joined cell's furthest atom, of F, moved 3.66 Å; less sure, for a rearranged joined cell, a rearranged bare slab and the start of a reaction or of mixing)", "in the same DFT with La₃TaO₇ ending in La, LaO at 0.6 Å, O₃ at 1.1 Å, LaO₃ at 2.8 Å (the cut goes through a plane of La₂, and leaves it partly filled, with La), which ranks 0.44 J/m² behind: valence offset −1.20 eV, conduction offset +0.20 eV, dipole −3.51 eV and work of separation 1.71 J/m², with a bare ionisation energy of 5.07 eV for La₃TaO₇ and O–Y nearest across (its joined cell's furthest atom, of Y, moved 2.31 Å; less sure, for a rearranged joined cell, a rearranged bare slab and the start of a reaction or of mixing)"], "bonding": "shortest distance across 2.10 Å (O–Y, the film's atom first); contacts within 1.17 times their covalent radii and 0.7 Å of both atoms' shortest: O–Y 8.9 per nm² at 2.10–2.30 Å, La–F 10.7 per nm² at 2.31–2.86 Å, La–S 1.8 per nm² at 3.15 Å", "structure": {"cell_A": [[-6.04, 3.487, 0.0], [-4.027, -6.974, 0.0], [0.0, 0.0, 57.6]], "symbols": "F Y F S S Y Y S S Y F F Y F F S S Y Y S S Y F F Y F F S S Y Y S S Y F F F Y F S S Y Y S S Y F F Y F F S S Y Y S S Y F F Y F F S S Y Y S S Y F F O La La O O O O O O La Ta Ta La O O O O O O O La La La La O O O O O O O La Ta Ta La O O O O O O O La La La La O O O O O O O La Ta Ta La O O O O O O La La O", "substrate_atoms": 72, "positions_from_the_learned_potential_A": [[-2.26, -3.34, 6.62], [-6.28, 1.29, 6.92], [-8.26, -4.51, 6.55], [-4.0, -2.34, 9.49], [-6.05, 1.17, 9.43], [-2.07, -3.46, 10.95], [-3.97, -0.04, 10.86], [-2.01, -1.16, 12.35], [-4.03, 2.32, 12.35], [-2.01, -1.16, 15.09], [-8.05, -0.0, 15.09], [-4.03, -2.32, 15.09], [-4.03, 2.32, 15.09], [-4.03, -0.0, 15.09], [-6.04, 1.16, 15.09], [-2.01, -1.16, 17.82], [-4.03, 2.32, 17.82], [-8.05, -0.0, 19.26], [-4.03, -0.0, 19.26], [-4.03, -2.32, 20.7], [-6.04, 1.16, 20.7], [-4.03, -2.32, 23.44], [-8.05, -0.0, 23.44], [-2.01, -1.16, 23.44], [-6.04, 1.16, 23.44], [-4.03, -0.0, 23.44], [-4.03, 2.32, 23.44], [-4.0, -2.32, 26.2], [-6.03, 1.15, 26.2], [-8.03, -0.02, 27.64], [-4.04, -0.02, 27.69], [-1.99, -1.2, 29.21], [-8.06, -4.61, 29.12], [-3.88, 0.29, 31.96], [-4.04, -2.03, 31.65], [-5.98, 0.99, 31.18], [-4.27, -6.83, 6.62], [-8.29, -2.2, 6.92], [-6.25, -1.02, 6.55], [-1.99, 1.14, 9.49], [-8.06, -2.32, 9.43], [-0.05, 0.03, 10.95], [-5.98, -3.52, 10.86], [-4.03, -4.65, 12.35], [-6.04, -1.16, 12.35], [-4.03, -4.65, 15.09], [0.0, 0.0, 15.09], [-6.04, -5.81, 15.09], [-6.04, -1.16, 15.09], [-6.04, -3.49, 15.09], [-8.05, -2.32, 15.09], [-4.03, -4.65, 17.82], [-6.04, -1.16, 17.82], [0.0, 0.0, 19.26], [-6.04, -3.49, 19.26], [-6.04, -5.81, 20.7], [-8.05, -2.32, 20.7], [-6.04, -5.81, 23.44], [0.0, 0.0, 23.44], [-4.03, -4.65, 23.44], [-8.05, -2.32, 23.44], [-6.04, -3.49, 23.44], [-6.04, -1.16, 23.44], [-2.03, 1.14, 26.21], [-8.06, -2.32, 26.18], [-6.03, 3.48, 27.56], [-6.04, -3.47, 27.62], [-4.03, -4.62, 29.2], [-6.04, -1.2, 29.09], [-2.09, -3.33, 31.65], [-7.99, -2.12, 31.24], [-6.39, -0.89, 32.73], [-6.45, -0.14, 51.05], [-2.36, -3.25, 50.1], [-4.91, 0.37, 49.73], [-3.9, -1.61, 49.4], [-2.8, -4.78, 48.57], [-6.87, 1.35, 48.75], [-9.12, -3.89, 47.09], [-6.67, -2.69, 46.96], [-4.83, 0.38, 47.23], [-4.12, -2.24, 47.06], [-6.52, 1.52, 46.82], [-8.51, -2.09, 46.83], [-6.69, -5.26, 46.71], [-4.39, -4.64, 46.39], [-2.0, -0.71, 46.52], [-7.63, -0.03, 46.44], [-8.45, -2.18, 44.87], [-6.11, 1.59, 44.91], [-4.34, -1.95, 44.83], [-6.59, -5.38, 44.51], [-6.44, -0.81, 44.3], [-2.4, -0.82, 43.88], [-4.42, -4.31, 43.88], [-8.44, -4.31, 43.46], [-2.24, -3.24, 43.26], [-4.42, -6.63, 42.99], [-6.48, -2.86, 42.78], [-4.69, 0.26, 42.78], [-7.12, -5.07, 41.17], [-4.5, -4.03, 41.2], [-2.69, -0.9, 41.21], [-7.94, 0.05, 40.98], [-4.29, 0.27, 40.85], [-6.3, -3.22, 40.85], [-4.67, -6.49, 40.72], [-8.11, -2.41, 40.49], [-5.89, 1.44, 40.48], [-5.48, -1.37, 40.52], [-6.13, -3.57, 38.91], [-3.9, 0.28, 38.91], [-2.14, -3.29, 38.71], [-4.32, -6.68, 38.44], [-4.17, -2.12, 38.24], [-6.18, 1.36, 37.82], [-8.19, -2.13, 37.82], [-6.17, -5.62, 37.4], [-6.0, -1.08, 37.17], [-8.2, -4.45, 36.95], [-4.3, -4.23, 36.72], [-2.42, -0.93, 36.72], [-4.87, -6.37, 34.86], [-8.32, -1.85, 35.21], [-6.5, 1.3, 35.28], [-5.75, -1.25, 34.94], [-2.11, -1.15, 34.76], [-4.08, -4.52, 34.75], [-8.56, -4.24, 34.7], [-5.91, -3.68, 34.36], [-3.7, 0.08, 34.23], [-3.42, -2.57, 34.79], [-3.7, -4.49, 32.84], [-1.69, -1.43, 32.87], [-8.23, -4.51, 32.48], [-6.06, -3.61, 31.78], [-0.03, 0.01, 31.36], [-6.01, -5.83, 31.6]], "relaxed_positions_A": [[-2.26, -3.34, 6.62], [-6.28, 1.29, 6.92], [-8.26, -4.51, 6.55], [-4.0, -2.34, 9.49], [-6.05, 1.17, 9.43], [-2.07, -3.46, 10.95], [-3.97, -0.04, 10.86], [-2.01, -1.16, 12.35], [-4.03, 2.32, 12.35], [-2.01, -1.16, 15.09], [-8.05, 0.0, 15.09], [-4.03, -2.32, 15.09], [-4.03, 2.32, 15.09], [-4.03, 0.0, 15.09], [-6.04, 1.16, 15.09], [-2.01, -1.16, 17.82], [-4.03, 2.32, 17.82], [-8.05, 0.0, 19.26], [-4.03, 0.0, 19.26], [-4.03, -2.32, 20.7], [-6.04, 1.16, 20.7], [-4.03, -2.32, 23.44], [-8.05, 0.0, 23.44], [-2.01, -1.16, 23.44], [-6.04, 1.16, 23.44], [-4.03, 0.0, 23.44], [-4.03, 2.32, 23.44], [-3.99, -2.32, 26.19], [-6.02, 1.14, 26.18], [-8.03, -0.03, 27.63], [-4.04, -0.02, 27.69], [-1.98, -1.21, 29.19], [-8.07, -4.61, 29.1], [-3.83, 0.29, 31.98], [-4.07, -2.02, 31.64], [-5.97, 0.95, 31.24], [-4.27, -6.83, 6.62], [-8.29, -2.2, 6.92], [-6.25, -1.02, 6.55], [-1.99, 1.14, 9.49], [-8.06, -2.32, 9.43], [-0.05, 0.03, 10.95], [-5.98, -3.52, 10.86], [-4.03, -4.65, 12.35], [-6.04, -1.16, 12.35], [-4.03, -4.65, 15.09], [0.0, 0.0, 15.09], [-6.04, -5.81, 15.09], [-6.04, -1.16, 15.09], [-6.04, -3.49, 15.09], [-8.05, -2.32, 15.09], [-4.03, -4.65, 17.82], [-6.04, -1.16, 17.82], [0.0, 0.0, 19.26], [-6.04, -3.49, 19.26], [-6.04, -5.81, 20.7], [-8.05, -2.32, 20.7], [-6.04, -5.81, 23.44], [0.0, 0.0, 23.44], [-4.03, -4.65, 23.44], [-8.05, -2.32, 23.44], [-6.04, -3.49, 23.44], [-6.04, -1.16, 23.44], [-2.03, 1.14, 26.19], [-8.07, -2.32, 26.16], [-6.04, 3.47, 27.54], [-6.04, -3.48, 27.6], [-4.04, -4.62, 29.16], [-6.04, -1.21, 29.07], [-2.11, -3.33, 31.65], [-8.02, -2.11, 31.18], [-6.49, -0.94, 32.76], [-6.46, -0.13, 51.04], [-2.36, -3.24, 50.09], [-4.91, 0.38, 49.72], [-3.91, -1.6, 49.39], [-2.81, -4.77, 48.56], [-6.87, 1.36, 48.74], [-9.12, -3.88, 47.07], [-6.67, -2.68, 46.95], [-4.83, 0.39, 47.21], [-4.13, -2.23, 47.05], [-6.52, 1.53, 46.81], [-8.52, -2.08, 46.82], [-6.69, -5.25, 46.7], [-4.39, -4.63, 46.38], [-2.01, -0.7, 46.51], [-7.64, -0.02, 46.43], [-8.46, -2.17, 44.86], [-6.11, 1.6, 44.9], [-4.34, -1.94, 44.82], [-6.59, -5.37, 44.5], [-6.44, -0.8, 44.29], [-2.4, -0.81, 43.87], [-4.42, -4.3, 43.87], [-8.44, -4.3, 43.45], [-2.25, -3.23, 43.24], [-4.42, -6.62, 42.98], [-6.48, -2.85, 42.77], [-4.69, 0.27, 42.77], [-7.12, -5.06, 41.16], [-4.5, -4.02, 41.19], [-2.69, -0.89, 41.2], [-7.94, 0.06, 40.97], [-4.29, 0.28, 40.84], [-6.31, -3.21, 40.84], [-4.67, -6.48, 40.71], [-8.11, -2.4, 40.48], [-5.89, 1.45, 40.47], [-5.48, -1.36, 40.51], [-6.13, -3.56, 38.9], [-3.9, 0.29, 38.9], [-2.14, -3.28, 38.7], [-4.32, -6.67, 38.43], [-4.18, -2.11, 38.23], [-6.18, 1.37, 37.81], [-8.19, -2.12, 37.81], [-6.17, -5.61, 37.39], [-6.01, -1.07, 37.14], [-8.21, -4.45, 36.93], [-4.31, -4.21, 36.7], [-2.43, -0.94, 36.7], [-4.87, -6.37, 34.84], [-8.33, -1.83, 35.2], [-6.51, 1.31, 35.24], [-5.72, -1.25, 34.91], [-2.08, -1.13, 34.75], [-4.07, -4.5, 34.74], [-8.54, -4.23, 34.69], [-5.91, -3.68, 34.34], [-3.7, 0.11, 34.24], [-3.41, -2.56, 34.75], [-3.7, -4.48, 32.82], [-1.74, -1.38, 32.83], [-8.21, -4.5, 32.46], [-6.06, -3.59, 31.75], [-0.02, 0.01, 31.33], [-5.99, -5.81, 31.54]], "largest_force_eV_per_A": 0.025}, "notes_on_the_results": {"warnings": ["YSF's bare levels, and so the dipole, are those of its partly filled plane, and may be far from a real surface's. So may the line-up, where the crystals hardly bond.", "The slab of La₃TaO₇ carries a field, by which its levels are put 0.17 eV higher at the interface than in its middle. The values are less sure for that.", "In the slab of La₃TaO₇, the elements' potentials have shifted from the bulk's by amounts that differ by 0.26 eV, and their mean places its edges.", "La₃TaO₇'s bare levels, and so the dipole, are those of its partly filled plane, and may be far from a real surface's. So may the line-up, where the crystals hardly bond.", "The joined cell has rearranged, moving an atom of Y in YSF by 2.5 Å, and another search could end elsewhere.", "The crystals have begun to react or mix, and the values include that. These atoms have lost at least half of their shortest bonds to their own crystal, and are bonded to the other: 1 Y of YSF (from F to O) and 1 F of YSF (from Y to La).", "Alone, the slab of YSF has rearranged, moving an atom of Y by 2.8 Å. Its bare levels are that slab's, and the work is measured against it."]}, "run_times": ["structure search with the learned potential PET-MAD and D3 (138 atoms): 680 s on 16 vCPUs (AMD EPYC).", "r²SCAN+rVV10 potentials and edges of a bulk crystal in our DFT code, 2 runs (12 to 22 atoms): 7 s each on 16 vCPUs (AMD EPYC).", "HSE06 band edges of a bulk crystal in our DFT code (12 atoms): 9 s on 16 vCPUs (AMD EPYC).", "HSE06 band edges of a bulk crystal in our DFT code (22 atoms): 7 s on 60 vCPUs (AMD EPYC).", "r²SCAN+rVV10 relaxation of a slab in our DFT code, 7 runs (66 to 138 atoms): 44 to 392 s each on 16 vCPUs (Intel Xeon).", "r²SCAN+rVV10 single point of a slab in our DFT code, 7 runs (66 to 138 atoms): 59 to 336 s each on 16 vCPUs (Intel Xeon)."]}